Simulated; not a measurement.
{"material": "Pna2₁ MgGeN₂(100) on P-3m1 MgAl₂C₂(10-11)", "family": "junctions of semiconductors and insulators", "design": {"substrate": "MgAl2C2", "film": "MgGeN2", "fit": 1}, "method": "One abrupt interface between two stoichiometric slabs in vacuum, at 0 K, with the film strained to the substrate. Indices are on the axes of each space group's standard setting. Each crystal was relaxed beforehand in r²SCAN+rVV10 in VASP. The learned potential PET-MAD ranked its faces and endings, and with D3 chose the arrangement, and but for magnetic metals and some other magnets set the film's thinning and inner displacements and each slab's far face, which DFT holds as they are. r²SCAN+rVV10 in our DFT code (PAW, 480 eV, dipole correction) relaxed up to 6 Å on each side of the interface, and the same atoms of each slab alone, for up to three pairs of endings. The values are those of the pair with the highest work of separation less the cost of its two cuts, which is the potential's less what the bare slabs gain in DFT. Band edges are those of the unstrained bulk crystals in HSE06, plus any spin–orbit shift from r²SCAN in VASP, lined up by the atoms' potentials in each slab's middle, and followed to the interface along any field there.", "check_against_measurements": {"summary": "The valence offsets were compared with published measurements on 103 pairs, whatever face was measured, and the conduction offsets on 40, many of them derived from measured gaps. They were 0.91 and 0.93 eV off (root mean square). Half of the valence offsets were within 0.38 eV, but 19 missed by over 1 eV, and the worst by 3.9 eV. Sorted afterwards, those with a face that is said to be made neutral by a partly filled plane, or with a warning of a field, did no better than predicting no change, and those with a gap of over 6 eV were about 1.2 eV off. The work and the dipole are unchecked. About a fifth of the library was added after this comparison: most of its magnets, ordered alloys and semimetals, every crystal of over 24 atoms, and those with Pr, Nd or a noble gas.", "properties": {"valence offset": {"bar": "missed, with a mean error in a change of 0.92 eV, against a bar of 0.35 and 1.76 for predicting no change", "least_change_taken_as_resolved": "0.95 eV"}, "conduction offset": {"bar": "missed, with a mean error in a change of 0.70 eV, against a bar of 0.35 and 1.42 for predicting no change", "least_change_taken_as_resolved": "0.95 eV"}}}, "warnings": ["Nothing tests how far the two crystals would react in time, or whether this interface could be grown. Other faces, endings or oxygen contents can give very different values."], "caution": "Some of these results are doubtful; see the notes after them.", "substrate": {"formula": "MgAl2C2", "space_group": "P-3m1", "lattice_lengths_A": [3.366, 3.366, 5.76], "face": "(10-11)", "cells_in_the_ending": 1, "outer_planes_before_relaxing": "Al, MgC at 0.7 Å, C at 1.0 Å, Al at 1.6 Å", "on_the_relaxed_bare_face": "each element's outermost atom lies at a depth of 0.0 Å for Al, 0.4 Å for C and 0.6 Å for Mg", "hse06_gap_eV": 2.53, "r2scan_rvv10_gap_without_spin_orbit_coupling_eV": 2.13, "spin_orbit_coupling_included": false, "bare_ionisation_energy_eV": 4.1, "bare_electron_affinity_eV": 1.58}, "film": {"formula": "MgGeN2", "space_group": "Pna2_1", "lattice_lengths_A": [5.491, 6.593, 5.162], "face": "(100)", "cells_in_the_ending": 1, "outer_planes_before_relaxing": "MgGeN₂, MgGeN₂ at 1.0 Å, MgGeN₂ at 2.9 Å", "on_the_relaxed_bare_face": "each element's outermost atom lies at a depth of 0.0 Å for N, 0.1 Å for Mg and 0.5 Å for Ge", "note": "The lattice lengths are the unstrained crystal's, and the bare levels the strained film's.", "hse06_gap_eV": 4.17, "r2scan_rvv10_gap_without_spin_orbit_coupling_eV": 3.33, "spin_orbit_coupling_included": true, "bare_ionisation_energy_eV": 6.35, "bare_electron_affinity_eV": 2.19}, "fit": "2 cells of MgGeN₂(100) on 3 of MgAl₂C₂(10-11), with [011] along [1-10-1], in 65.2 Å² and 217 atoms; the film is strained by −2.1% and −2.2% in the plane and +1.6% along its normal", "values": {"valence_offset_eV": -1.1, "conduction_offset_eV": 0.54, "work_of_separation_J_per_m2": 1.79, "shortest_distance_across_A": 1.9, "interface_dipole_eV": 1.15, "alignment": "straddling (type I), with the lower conduction edge in MgAl₂C₂ and the higher valence edge in MgAl₂C₂"}, "standard_errors": {}, "definitions": {"valence_offset_eV": "The film's valence edge less the substrate's.", "conduction_offset_eV": "The film's conduction edge less the substrate's.", "work_of_separation_J_per_m2": "The energy to part the interface into two relaxed slabs, with the film still strained.", "shortest_distance_across_A": "The shortest distance between an atom of the substrate and one of the film.", "interface_dipole_eV": "How far joining raises the film's levels against the substrate's, from where a common vacuum level puts them."}, "search": ["the learned potential PET-MAD, with D3's dispersion, relaxed 32 placings, and has a work of separation of 1.96 J/m² for this one", "MgAl₂C₂ ends, before relaxing and in one cell of its face, in Al, MgC at 0.7 Å, C at 1.0 Å, Al at 1.6 Å", "MgGeN₂ ends, before relaxing and in one cell of its face, in MgGeN₂, MgGeN₂ at 1.0 Å, MgGeN₂ at 2.9 Å"], "other_endings": [], "bonding": "shortest distance across 1.90 Å (N–Al, the film's atom first); contacts within 1.17 times their covalent radii and 0.7 Å of both atoms' shortest: N–Al 3.1 per nm² at 1.90–1.93 Å, N–Mg 3.1 per nm² at 2.02–2.08 Å, Ge–C 1.5 per nm² at 2.06 Å, Ge–Al 3.1 per nm² at 2.43–2.54 Å, Mg–Mg 1.5 per nm² at 3.23 Å", "structure": {"cell_A": [[-5.049, -6.456, 0.0], [5.049, -6.456, 0.0], [0.0, 0.0, 50.4]], "symbols": "Al C Mg C Al Al C Mg C Al Al C Mg C Al Al C Mg C Al Al C Mg C Al Al C Mg C Al Al C Mg C Al Al C Mg C Al Al C Mg C Al Al C Mg C Al Al C Mg C Al Al C Mg C Al Al C Mg C Al Al C Mg C Al Al C Mg C Al Al C Mg C Al Al C Mg C Al Al C Mg C Al Al C Mg C Al Al C Mg C Al Al C Mg C Al N Mg Ge N N Ge Mg N N Mg Ge N N Ge Mg N N Mg Ge N N Ge Mg N N Mg Ge N N Ge Mg N N Mg Ge N N Ge Mg N N Mg Ge N N Ge Mg N N Mg Ge N N Ge Mg N N Mg Ge N N Ge Mg N N Mg Ge N N Ge Mg N N Mg Ge N N Ge Mg N N Mg Ge N N Ge Mg N N Mg Ge N N Ge Mg N N Mg Ge N N Ge Mg N N Mg Ge N N Ge Mg N", "substrate_atoms": 105, "positions_from_the_learned_potential_A": [[-1.69, -4.19, 6.73], [-0.0, -3.28, 7.17], [3.37, -7.79, 7.31], [-1.68, -6.05, 7.54], [-0.0, -5.28, 8.25], [-0.0, -2.8, 9.13], [3.37, -8.41, 9.81], [-0.0, -0.13, 10.01], [0.0, -4.77, 10.19], [-1.68, -3.9, 10.81], [3.37, -7.94, 11.77], [0.0, -0.63, 12.42], [-0.0, -5.27, 12.59], [-1.68, -3.44, 12.75], [0.0, -2.59, 13.41], [-0.0, -0.17, 14.37], [0.0, -5.77, 15.02], [-1.68, -3.95, 15.19], [-0.0, -2.12, 15.36], [3.37, -7.73, 16.01], [-0.0, -5.31, 16.97], [-1.68, -4.46, 17.63], [-0.0, -2.63, 17.79], [3.37, -7.26, 17.96], [-1.68, -6.43, 18.62], [-1.67, -4.01, 19.6], [0.0, -3.22, 20.38], [3.42, -7.8, 20.48], [-1.67, -5.92, 20.52], [-0.01, -5.17, 21.24], [0.01, -2.71, 22.46], [3.37, -8.23, 22.81], [-2.23, -6.63, 23.74], [0.01, -4.19, 24.03], [-1.96, -3.52, 24.0], [1.68, -4.19, 6.73], [-1.68, -9.74, 7.17], [-3.36, -7.79, 7.31], [1.68, -6.05, 7.54], [3.36, -5.28, 8.25], [-1.68, -9.26, 9.13], [-3.37, -8.41, 9.81], [-1.68, -6.58, 10.01], [3.37, -4.77, 10.19], [1.68, -3.9, 10.81], [-3.37, -7.94, 11.77], [-1.68, -7.09, 12.42], [3.37, -5.27, 12.59], [1.68, -3.44, 12.75], [-1.68, -9.04, 13.41], [-1.68, -6.63, 14.37], [3.37, -5.77, 15.02], [1.68, -3.95, 15.19], [-1.68, -8.58, 15.36], [-3.37, -7.73, 16.01], [3.37, -5.31, 16.97], [1.68, -4.46, 17.63], [-1.68, -9.09, 17.79], [-3.37, -7.26, 17.96], [1.68, -6.43, 18.63], [1.67, -4.01, 19.6], [-1.69, -9.57, 20.19], [-3.4, -7.82, 20.5], [1.67, -5.92, 20.53], [3.3, -5.09, 21.26], [-1.68, -9.01, 22.16], [-3.37, -8.24, 22.82], [2.04, -6.65, 23.66], [3.35, -4.62, 23.14], [1.95, -3.53, 24.1], [-0.0, -10.64, 6.73], [1.68, -9.74, 7.17], [0.0, -7.79, 7.31], [-0.0, -12.51, 7.54], [-3.37, -5.28, 8.25], [1.68, -9.26, 9.13], [0.0, -8.41, 9.81], [1.68, -6.58, 10.01], [-3.37, -4.77, 10.19], [-0.0, -10.35, 10.81], [-0.0, -7.94, 11.77], [1.68, -7.09, 12.42], [-3.37, -5.27, 12.59], [-0.0, -9.9, 12.75], [1.68, -9.04, 13.41], [1.68, -6.63, 14.37], [-3.37, -5.77, 15.02], [-0.0, -10.41, 15.19], [1.68, -8.58, 15.36], [0.0, -7.73, 16.01], [-3.37, -5.31, 16.97], [0.0, -10.91, 17.63], [1.68, -9.09, 17.79], [-0.0, -7.26, 17.96], [0.0, -12.86, 18.63], [-0.0, -10.44, 19.6], [1.69, -9.57, 20.17], [-0.01, -7.75, 20.44], [-0.0, -12.39, 20.56], [-3.31, -5.1, 21.25], [1.69, -9.02, 22.11], [0.02, -8.25, 22.81], [-0.01, -0.06, 22.81], [-3.35, -4.6, 23.12], [0.02, -10.18, 23.65], [0.01, -11.45, 43.67], [-3.05, -5.07, 43.59], [1.92, -8.31, 43.11], [0.2, -8.38, 43.4], [-2.3, -3.37, 42.75], [-0.43, -3.55, 42.74], [4.61, -6.61, 42.65], [2.56, -6.76, 42.49], [0.01, -9.98, 40.87], [2.1, -9.9, 40.73], [2.03, -6.64, 40.66], [0.2, -6.54, 40.64], [-2.3, -5.15, 39.91], [-0.46, -5.01, 39.88], [-0.44, -1.83, 39.81], [2.55, -8.16, 39.71], [0.03, -11.38, 38.08], [-2.96, -5.06, 37.98], [2.04, -8.26, 37.92], [0.2, -8.38, 37.85], [-2.32, -3.31, 37.14], [-0.48, -3.44, 37.08], [4.62, -6.64, 37.01], [2.56, -6.77, 36.92], [0.03, -10.0, 35.29], [2.09, -9.86, 35.19], [2.04, -6.66, 35.13], [0.2, -6.54, 35.06], [-2.32, -5.15, 34.35], [-0.48, -5.03, 34.29], [-0.43, -1.83, 34.22], [2.55, -8.15, 34.13], [0.03, -11.38, 32.5], [-2.96, -5.06, 32.4], [2.04, -8.26, 32.34], [0.2, -8.38, 32.28], [-2.32, -3.31, 31.57], [-0.48, -3.44, 31.5], [4.62, -6.64, 31.43], [2.56, -6.77, 31.34], [0.03, -9.99, 29.72], [2.11, -9.85, 29.6], [2.06, -6.69, 29.54], [0.21, -6.55, 29.5], [-2.32, -5.14, 28.76], [-0.48, -5.03, 28.76], [-0.35, -1.83, 28.58], [2.61, -8.16, 28.52], [-0.04, -11.42, 26.95], [-2.94, -5.05, 26.74], [2.04, -8.23, 26.72], [0.21, -8.4, 26.8], [-2.22, -3.27, 25.89], [-0.33, -3.46, 25.94], [4.35, -6.61, 25.89], [2.3, -6.7, 25.75], [0.01, -4.99, 43.67], [2.0, -5.07, 43.59], [-3.13, -8.31, 43.11], [0.2, -1.93, 43.4], [-2.3, -9.83, 42.75], [-0.43, -10.0, 42.74], [-0.44, -6.61, 42.65], [-2.49, -6.76, 42.49], [0.01, -3.52, 40.87], [2.1, -3.44, 40.73], [-3.02, -6.64, 40.66], [-4.85, -6.54, 40.64], [2.75, -5.15, 39.91], [-0.46, -11.47, 39.88], [-0.44, -8.29, 39.81], [-2.5, -8.16, 39.71], [0.03, -4.92, 38.08], [2.09, -5.06, 37.98], [-3.01, -8.26, 37.92], [0.2, -1.93, 37.85], [-2.32, -9.77, 37.14], [-0.48, -9.89, 37.08], [-0.43, -6.64, 37.01], [-2.49, -6.77, 36.92], [0.03, -3.55, 35.29], [2.09, -3.41, 35.19], [-3.01, -6.66, 35.13], [-4.85, -6.54, 35.06], [2.73, -5.15, 34.35], [-0.48, -11.49, 34.29], [-0.43, -8.29, 34.22], [-2.49, -8.15, 34.13], [0.03, -4.92, 32.5], [2.09, -5.06, 32.4], [-3.01, -8.26, 32.34], [0.2, -1.93, 32.28], [-2.32, -9.77, 31.57], [-0.48, -9.89, 31.5], [-0.43, -6.64, 31.43], [-2.49, -6.77, 31.34], [0.02, -3.53, 29.73], [2.08, -3.41, 29.62], [-3.0, -6.67, 29.53], [-4.83, -6.55, 29.51], [2.75, -5.15, 28.83], [-0.47, -11.5, 28.75], [-0.48, -8.28, 28.68], [-2.55, -8.17, 28.52], [0.11, -4.85, 27.04], [2.14, -5.0, 26.88], [-2.93, -8.1, 26.65], [0.25, -1.81, 26.55], [-2.37, -9.71, 25.89], [-0.46, -9.87, 25.95], [-0.17, -6.57, 25.89], [-2.23, -6.68, 25.78]], "relaxed_positions_A": [[-1.69, -4.19, 6.73], [-0.0, -3.28, 7.17], [3.37, -7.79, 7.31], [-1.68, -6.05, 7.54], [-0.0, -5.28, 8.25], [-0.0, -2.8, 9.13], [3.37, -8.41, 9.81], [-0.0, -0.13, 10.01], [0.0, -4.77, 10.19], [-1.68, -3.9, 10.81], [3.37, -7.94, 11.77], [0.0, -0.63, 12.42], [0.0, -5.27, 12.59], [-1.68, -3.44, 12.75], [0.0, -2.59, 13.41], [0.0, -0.17, 14.37], [0.0, -5.77, 15.02], [-1.68, -3.95, 15.19], [0.0, -2.12, 15.36], [3.37, -7.73, 16.01], [0.0, -5.31, 16.97], [-1.68, -4.46, 17.63], [0.0, -2.63, 17.79], [3.37, -7.26, 17.96], [-1.68, -6.42, 18.61], [-1.68, -4.01, 19.59], [-0.0, -3.25, 20.4], [3.41, -7.79, 20.46], [-1.68, -5.94, 20.52], [-0.01, -5.2, 21.19], [0.01, -2.73, 22.44], [3.37, -8.23, 22.82], [-2.3, -6.58, 23.79], [0.01, -4.12, 24.09], [-1.95, -3.48, 24.05], [1.68, -4.19, 6.73], [-1.68, -9.74, 7.17], [-3.36, -7.79, 7.31], [1.68, -6.05, 7.54], [3.36, -5.28, 8.25], [-1.68, -9.26, 9.13], [-3.37, -8.41, 9.81], [-1.68, -6.58, 10.01], [3.37, -4.77, 10.19], [1.68, -3.9, 10.81], [-3.37, -7.94, 11.77], [-1.68, -7.09, 12.42], [3.37, -5.27, 12.59], [1.68, -3.44, 12.75], [-1.68, -9.04, 13.41], [-1.68, -6.63, 14.37], [3.37, -5.77, 15.02], [1.68, -3.95, 15.19], [-1.68, -8.58, 15.36], [-3.37, -7.73, 16.01], [3.37, -5.31, 16.97], [1.68, -4.46, 17.63], [-1.68, -9.09, 17.79], [-3.37, -7.26, 17.96], [1.68, -6.43, 18.62], [1.67, -4.01, 19.6], [-1.69, -9.58, 20.22], [-3.4, -7.8, 20.47], [1.67, -5.94, 20.53], [3.31, -5.09, 21.26], [-1.71, -9.01, 22.18], [-3.38, -8.23, 22.84], [2.09, -6.63, 23.71], [3.33, -4.59, 23.16], [1.94, -3.5, 24.15], [-0.0, -10.64, 6.73], [1.68, -9.74, 7.17], [0.0, -7.79, 7.31], [-0.0, -12.51, 7.54], [-3.37, -5.28, 8.25], [1.68, -9.26, 9.13], [0.0, -8.41, 9.81], [1.68, -6.58, 10.01], [-3.37, -4.77, 10.19], [-0.0, -10.35, 10.81], [0.0, -7.94, 11.77], [1.68, -7.09, 12.42], [-3.37, -5.27, 12.59], [0.0, -9.9, 12.75], [1.68, -9.04, 13.41], [1.68, -6.63, 14.37], [-3.37, -5.77, 15.02], [0.0, -10.41, 15.19], [1.68, -8.58, 15.36], [0.0, -7.73, 16.01], [-3.37, -5.31, 16.97], [0.0, -10.91, 17.63], [1.68, -9.09, 17.79], [0.0, -7.26, 17.96], [0.0, -12.86, 18.63], [-0.0, -10.45, 19.59], [1.69, -9.58, 20.19], [-0.01, -7.79, 20.4], [-0.0, -12.39, 20.58], [-3.31, -5.1, 21.25], [1.71, -9.02, 22.12], [0.02, -8.29, 22.79], [-0.03, -0.11, 22.8], [-3.33, -4.58, 23.13], [0.02, -10.2, 23.64], [0.03, -11.41, 43.72], [-3.02, -5.04, 43.64], [1.94, -8.28, 43.16], [0.22, -8.35, 43.45], [-2.28, -3.34, 42.8], [-0.41, -3.51, 42.79], [4.63, -6.58, 42.7], [2.58, -6.72, 42.54], [0.04, -9.94, 40.92], [2.12, -9.86, 40.78], [2.05, -6.61, 40.7], [0.22, -6.51, 40.69], [-2.28, -5.12, 39.96], [-0.44, -4.98, 39.92], [-0.41, -1.79, 39.86], [2.57, -8.12, 39.76], [0.05, -11.34, 38.12], [-2.93, -5.02, 38.03], [2.06, -8.22, 37.96], [0.22, -8.35, 37.9], [-2.3, -3.27, 37.19], [-0.46, -3.4, 37.13], [4.64, -6.6, 37.06], [2.58, -6.74, 36.97], [0.05, -9.96, 35.34], [2.12, -9.83, 35.24], [2.06, -6.63, 35.17], [0.22, -6.5, 35.11], [-2.3, -5.12, 34.4], [-0.46, -4.99, 34.34], [-0.41, -1.79, 34.27], [2.58, -8.11, 34.18], [0.05, -11.34, 32.55], [-2.93, -5.02, 32.45], [2.06, -8.22, 32.39], [0.22, -8.35, 32.32], [-2.3, -3.27, 31.61], [-0.46, -3.4, 31.55], [4.64, -6.6, 31.48], [2.58, -6.74, 31.39], [0.06, -9.95, 29.76], [2.13, -9.82, 29.66], [2.08, -6.65, 29.58], [0.23, -6.52, 29.54], [-2.31, -5.11, 28.8], [-0.47, -4.99, 28.81], [-0.35, -1.8, 28.64], [2.62, -8.13, 28.55], [-0.0, -11.36, 26.98], [-2.92, -5.01, 26.79], [2.05, -8.19, 26.76], [0.21, -8.36, 26.81], [-2.21, -3.24, 25.92], [-0.33, -3.42, 26.0], [4.37, -6.57, 25.97], [2.32, -6.66, 25.78], [0.03, -4.95, 43.72], [2.03, -5.04, 43.64], [-3.11, -8.28, 43.16], [0.22, -1.89, 43.45], [-2.28, -9.79, 42.8], [-0.41, -9.97, 42.79], [-0.42, -6.58, 42.7], [-2.47, -6.72, 42.54], [0.04, -3.49, 40.92], [2.12, -3.41, 40.78], [-3.0, -6.61, 40.7], [-4.83, -6.51, 40.69], [2.77, -5.12, 39.96], [-0.44, -11.43, 39.92], [-0.41, -8.25, 39.86], [-2.48, -8.12, 39.76], [0.05, -4.88, 38.12], [2.12, -5.02, 38.03], [-2.98, -8.22, 37.96], [0.22, -1.89, 37.9], [-2.3, -9.73, 37.19], [-0.46, -9.86, 37.13], [-0.41, -6.6, 37.06], [-2.47, -6.74, 36.97], [0.05, -3.51, 35.34], [2.12, -3.37, 35.24], [-2.99, -6.63, 35.17], [-4.82, -6.5, 35.11], [2.75, -5.12, 34.4], [-0.46, -11.45, 34.34], [-0.41, -8.25, 34.27], [-2.47, -8.11, 34.18], [0.05, -4.88, 32.55], [2.12, -5.02, 32.45], [-2.98, -8.22, 32.39], [0.22, -1.89, 32.32], [-2.3, -9.73, 31.61], [-0.46, -9.86, 31.55], [-0.41, -6.6, 31.48], [-2.47, -6.74, 31.39], [0.04, -3.5, 29.77], [2.1, -3.37, 29.67], [-2.98, -6.64, 29.58], [-4.82, -6.52, 29.54], [2.76, -5.11, 28.86], [-0.45, -11.45, 28.8], [-0.45, -8.25, 28.72], [-2.52, -8.14, 28.56], [0.12, -4.82, 27.08], [2.14, -4.97, 26.92], [-2.92, -8.06, 26.7], [0.26, -1.78, 26.62], [-2.37, -9.68, 25.92], [-0.47, -9.83, 25.99], [-0.19, -6.52, 25.94], [-2.26, -6.64, 25.81]], "largest_force_eV_per_A": 0.059}, "notes_on_the_results": {"warnings": ["The joined cell has next to no gap in r²SCAN, so the offsets depend on how the states there are filled."]}, "run_times": ["structure search with the learned potential PET-MAD and D3 (217 atoms): 443 s on 16 vCPUs (AMD EPYC).", "r²SCAN+rVV10 potentials and edges of a bulk crystal in our DFT code, 2 runs (5 to 16 atoms): 4 to 9 s each on 16 vCPUs (AMD EPYC).", "HSE06 band edges of a bulk crystal in our DFT code, 2 runs (5 to 16 atoms): 6 to 14 s each on 16 vCPUs (AMD EPYC).", "r²SCAN+rVV10 relaxation of a slab in our DFT code, 3 runs (105 to 217 atoms): 41 to 545 s each on 16 vCPUs (Intel Xeon).", "r²SCAN+rVV10 single point of a slab in our DFT code, 3 runs (105 to 217 atoms): 32 to 712 s each on 16 vCPUs (AMD EPYC, Intel Xeon)."]}